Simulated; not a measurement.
{"material": "Pm-3m NdZn(100) on Fd-3m MgAl₂O₄(100)", "family": "metals on semiconductors and insulators", "design": {"substrate": "MgAl2O4", "film": "NdZn", "fit": 1}, "method": "One abrupt interface between two stoichiometric slabs in vacuum, at 0 K, with the film strained to the substrate. Indices are on the axes of each space group's standard setting. Each crystal was relaxed beforehand in r²SCAN+rVV10 in VASP. The learned potential PET-MAD ranked its faces and endings, and with D3 chose the arrangement, and but for magnetic metals and some other magnets set the film's thinning and inner displacements and each slab's far face, which DFT holds as they are. r²SCAN+rVV10 in our DFT code (PAW, 480 eV, dipole correction) relaxed up to 6 Å on each side of the interface, and the same atoms of each slab alone, for up to three pairs of endings. The values are those of the pair with the highest work of separation less the cost of its two cuts, which is the potential's less what the bare slabs gain in DFT. That pair's bare substrate is then looked up in a table, made once beforehand, of the slabs that this library's calculations relaxed for the same cut of that face. The lowest in the same cell and on the same k-mesh is taken, unless one on another mesh, or in a smaller cell that tiles this one, is clearly lower. Any with more paired anions is passed over. The table's slab is run as it stands, in this cell and on this k-mesh, and here it's 0.81 J/m² lower than the search's own. So the work of separation, the substrate's bare levels and the dipole are that slab's. The bare film is the search's own, and may not be its lowest. The field that carries the joined cell's band edges to the interface is still fitted with the search's own slab. Band edges are those of the unstrained bulk crystals in HSE06, plus any spin–orbit shift, lined up by the atoms' potentials in each slab's middle, and followed to the interface along any field there.", "check_against_measurements": {"summary": "The barriers were compared with published measurements on 249 pairs, whatever face was measured and with a pair's two barriers related by its measured gap, and were 0.45 eV off for electrons and 0.53 for holes (root mean square), with the largest misses on wide gaps. Their differences between two substrates under one metal beat predicting none, though for electrons only narrowly without the gaps of over 5 eV, but those between two metals on one substrate didn't: they were 0.44 eV off against 0.38, though 70% of those measured at 0.2 eV or more had the right sign. The works were compared with those of 62 pairs, mostly from liquid drops on ceramics or glass and then raised by 28% (the median by which the solid metals' calculated surface energies exceed their liquids' measured surface tensions), and were 0.76 J/m² too high on average, most of all on nitrides, SiC and diamond, and their differences were worse than predicting none (1.04 against 0.54 J/m²). The dipole is unchecked. Where two metals' barriers were calculated to differ by 0.65 eV or more, the measured difference was typically a third of that, so a ranking of metals is the calculation's, and may not hold in real contacts. The 25 electron barriers that were calculated at 0.6 eV or less, with 1.5 eV or more for holes, were 0.5 eV too low on average. About a fifth of the library was added after this comparison: most of its magnets, ordered alloys and semimetals, every crystal of over 24 atoms, and those with Pr, Nd or a noble gas. Eleven electron barriers with those metals, seven of them Cr's, were then 0.77 eV off, or 0.43 without Cr on BN, which was 2.2 eV too low. Three more were stopped unfinished.", "properties": {"electron barrier": {"bar": "missed, with an error in a change of substrate of 0.63 eV, against a bar of 0.40 and 1.31 for predicting no change", "least_change_taken_as_resolved": "0.65 eV"}, "hole barrier": {"bar": "missed, with an error in a change of substrate of 0.80 eV, against a bar of 0.40 and 1.71 for predicting no change", "least_change_taken_as_resolved": "0.8 eV"}}, "failed": {"a barrier's change between two metals on one substrate": "an error of 0.44 eV, against a bar of 0.40 and 0.38 for predicting no change", "work of separation": "an error in a change of 1.04 J/m², against a bar of 0.45 and 0.54 for predicting no change"}}, "known_limit": "Against measurements of liquid metals on crystals with a gap, this method's works of separation did worse than predicting no change. They are those of ideal, clean faces, and can be many times the measured ones, above all on diamond, SiC and nitrides. Our DFT code often warns that a k-mesh, which is shifted off Γ, lacks the crystal's symmetry. For 107 bulk crystals with that warning, the HSE06 gaps were within 0.1 eV of VASP's. Its effect on the slabs is untested.", "warnings": ["The 4f electrons of Nd are held in the core, as for a trivalent atom, by pslibrary's PAW files with an added f projector that was set by agreement with VASP.", "Nothing tests how far the two crystals would react in time, or whether this interface could be grown. Other faces, endings or oxygen contents can give very different values."], "caution": "Some of these results are doubtful; see the notes after them.", "substrate": {"formula": "MgAl2O4", "space_group": "Fd-3m", "lattice_lengths_A": [8.062, 8.062, 8.062], "face": "(100)", "cells_in_the_ending": 1, "outer_planes_before_relaxing": "AlO₂, Mg at 1.1 Å, Al₂O₄ at 2.1 Å (the cut goes through a plane of Al₂O₄, and leaves it partly filled, with AlO₂)", "on_the_relaxed_bare_face": "each element's outermost atom lies at a depth of 0.0 Å for O, 1.0 Å for Al and 1.2 Å for Mg", "hse06_gap_eV": 7.27, "r2scan_rvv10_gap_without_spin_orbit_coupling_eV": 6.22, "spin_orbit_coupling_included": false, "bare_ionisation_energy_eV": 8.99, "bare_electron_affinity_eV": 1.72}, "film": {"formula": "NdZn", "space_group": "Pm-3m", "lattice_lengths_A": [3.652, 3.652, 3.652], "face": "(100)", "cells_in_the_ending": 1, "outer_planes_before_relaxing": "Nd, Zn at 1.8 Å", "on_the_relaxed_bare_face": "each element's outermost atom lies at a depth of 0.0 Å for Nd and 1.7 Å for Zn", "note": "The lattice lengths are the unstrained crystal's, and the bare levels the strained film's.", "bare_work_function_eV": 3.13}, "fit": "5 cells of NdZn(100) on 2 of MgAl₂O₄(100), with [02-1] along [001], in 65.0 Å² and 166 atoms; the film is strained by −1.3% and −1.3% in the plane and +2.0% along its normal", "values": {"electron_barrier_eV": 2.43, "hole_barrier_eV": 4.84, "work_of_separation_J_per_m2": 1.55, "shortest_distance_across_A": 2.29, "interface_dipole_eV": -1.02}, "standard_errors": {}, "definitions": {"electron_barrier_eV": "The substrate's conduction edge less the Fermi level.", "hole_barrier_eV": "The Fermi level less the substrate's valence edge.", "work_of_separation_J_per_m2": "The energy to part the interface into two relaxed slabs, with the film still strained.", "shortest_distance_across_A": "The shortest distance between an atom of the substrate and one of the film.", "interface_dipole_eV": "How far joining raises the film's levels against the substrate's, from where a common vacuum level puts them."}, "search": ["the learned potential PET-MAD, with D3's dispersion, relaxed 32 placings of 2 pairs of endings, and has a work of separation of 2.38 J/m² for this one, against its own bare slabs", "MgAl₂O₄ ends, before relaxing and in one cell of its face, in AlO₂, Mg at 1.1 Å, Al₂O₄ at 2.1 Å (the cut goes through a plane of Al₂O₄, and leaves it partly filled, with AlO₂)", "NdZn ends, before relaxing and in one cell of its face, in Nd, Zn at 1.8 Å", "the potential has no spin, and was given La in place of Nd"], "other_endings": ["with NdZn ending in Zn, Nd at 1.8 Å, the search's own cells rank 0.60 J/m² behind in the same DFT, and that pair was taken no further"], "bonding": "shortest distance across 2.29 Å (Nd–O, the film's atom first); contacts within 1.17 times their covalent radii and 0.7 Å of both atoms' shortest: Nd–O 15.4 per nm² at 2.29–2.72 Å, Nd–Al 4.6 per nm² at 2.93–3.16 Å, Nd–Mg 1.5 per nm² at 3.06 Å", "structure": {"cell_A": [[5.7, 5.7, 0.0], [-5.7, 5.7, 0.0], [0.0, 0.0, 48.0]], "symbols": "O Al O Mg O O Al Al O O Mg O O Al Al O O Mg O O Al Al O O Mg O O Al Al O O Mg O O Al Al O O Mg O O Al Al O O Mg O O Al Al O O Mg O O Al Al O O Mg O Al O O Al O Mg O O Al Al O O Mg O O Al Al O O Mg O O Al Al O O Mg O O Al Al O O Mg O O Al Al O O Mg O O Al Al O O Mg O O Al Al O O Mg O O Al Al O O Mg O Al O Zn Nd Zn Nd Zn Nd Zn Nd Zn Nd Zn Nd Zn Nd Zn Nd Zn Nd Zn Nd Zn Nd Zn Nd Zn Nd Zn Nd Zn Nd Zn Nd Zn Nd Zn Nd Zn Nd Zn Nd", "substrate_atoms": 126, "positions_from_the_learned_potential_A": [[1.28, 3.2, 7.08], [-0.04, 3.94, 7.72], [4.09, 4.57, 7.63], [2.75, 3.1, 8.25], [-0.09, 1.12, 9.33], [0.09, 4.37, 9.46], [-1.52, 5.61, 9.37], [-4.35, 5.75, 9.69], [2.71, 4.44, 9.7], [-2.92, 6.97, 9.43], [0.01, 2.7, 10.5], [-4.14, 5.78, 11.49], [-1.61, 5.71, 11.38], [-2.83, 7.15, 11.52], [2.83, 4.28, 11.54], [-1.58, 8.55, 11.62], [1.57, 2.84, 11.64], [-0.06, 5.7, 12.54], [2.85, 4.12, 13.43], [-2.85, 7.28, 13.43], [1.43, 2.85, 13.54], [-1.43, 8.55, 13.54], [0.0, 1.58, 13.65], [-0.0, 9.82, 13.65], [-2.85, 5.7, 14.55], [-1.27, 8.55, 15.45], [1.27, 2.85, 15.45], [-0.0, 4.28, 15.56], [0.0, 1.43, 15.56], [-4.43, 5.7, 15.67], [-1.27, 5.7, 15.67], [-2.85, 8.55, 16.57], [-0.0, 6.97, 17.46], [-0.0, 10.13, 17.46], [-1.43, 5.7, 17.57], [-4.28, 5.7, 17.57], [2.85, 4.43, 17.68], [-2.85, 6.97, 17.68], [-0.0, 8.55, 18.58], [-4.12, 5.7, 19.48], [-1.58, 5.7, 19.48], [-2.85, 7.13, 19.59], [2.85, 4.28, 19.59], [-1.58, 8.55, 19.7], [1.58, 2.85, 19.7], [-5.7, 5.7, 20.6], [2.85, 4.12, 21.5], [-2.85, 7.29, 21.5], [1.41, 2.85, 21.61], [-1.43, 8.57, 21.56], [-0.01, 1.57, 21.75], [-0.03, 4.1, 21.74], [-2.8, 5.69, 22.6], [-1.23, 8.5, 23.51], [1.27, 2.85, 23.49], [-0.11, 4.27, 23.67], [0.04, 1.41, 23.69], [-4.4, 5.64, 23.69], [-1.19, 5.76, 23.64], [-2.81, 8.5, 24.57], [0.11, 4.4, 25.58], [-4.09, 5.53, 25.55], [0.48, 1.37, 25.64], [1.28, 8.9, 7.08], [-0.04, 9.64, 7.72], [-1.61, 4.57, 7.63], [-2.95, 3.1, 8.25], [-0.09, 6.82, 9.33], [0.09, 10.07, 9.46], [4.18, 5.61, 9.37], [1.35, 5.75, 9.69], [-2.99, 4.44, 9.7], [2.79, 6.97, 9.43], [0.01, 8.4, 10.5], [1.56, 5.78, 11.49], [4.09, 5.71, 11.38], [2.87, 7.15, 11.52], [-2.87, 4.28, 11.54], [-1.58, 2.85, 11.62], [1.57, 8.54, 11.64], [5.64, 5.7, 12.54], [-2.85, 4.12, 13.43], [2.85, 7.28, 13.43], [1.43, 8.55, 13.54], [-1.43, 2.85, 13.54], [0.0, 7.28, 13.65], [-0.0, 4.12, 13.65], [2.85, 5.7, 14.55], [-1.27, 2.85, 15.45], [1.27, 8.55, 15.45], [-0.0, 9.98, 15.56], [-0.0, 7.13, 15.56], [1.27, 5.7, 15.67], [4.43, 5.7, 15.67], [2.85, 8.55, 16.57], [-0.0, 1.27, 17.46], [-0.0, 4.43, 17.46], [4.28, 5.7, 17.57], [1.43, 5.7, 17.57], [-2.85, 4.43, 17.68], [2.85, 6.97, 17.68], [-0.0, 2.85, 18.58], [1.58, 5.7, 19.48], [4.12, 5.7, 19.48], [2.85, 7.13, 19.59], [-2.85, 4.28, 19.59], [-1.58, 2.85, 19.7], [1.58, 8.55, 19.7], [-0.0, 5.65, 20.57], [-2.85, 4.11, 21.51], [2.85, 7.28, 21.5], [1.43, 8.57, 21.58], [-1.43, 2.83, 21.61], [0.02, 7.29, 21.6], [-0.01, 9.82, 21.74], [2.94, 5.7, 22.6], [-1.3, 2.82, 23.61], [1.24, 8.46, 23.54], [-0.04, 9.98, 23.68], [0.0, 7.06, 23.38], [1.3, 5.71, 23.7], [4.46, 5.75, 23.82], [2.78, 8.39, 24.7], [0.1, 10.05, 25.59], [1.68, 5.22, 25.43], [2.1, 6.85, 26.08], [2.67, 7.84, 40.92], [-0.75, 1.0, 39.13], [2.67, 7.84, 37.2], [-0.74, 0.99, 35.25], [2.68, 7.83, 33.39], [-0.75, 0.79, 31.22], [3.09, 8.2, 29.34], [4.41, 6.04, 26.68], [-4.17, 5.56, 40.92], [-1.89, 4.42, 39.13], [-4.17, 5.56, 37.2], [-1.88, 4.41, 35.25], [-4.16, 5.55, 33.39], [-1.93, 4.63, 31.43], [-4.23, 5.33, 29.1], [-1.52, 4.75, 27.2], [-0.75, 6.7, 40.92], [1.53, 5.56, 39.13], [-0.75, 6.7, 37.2], [1.54, 5.55, 35.25], [-0.74, 6.69, 33.39], [1.55, 5.51, 31.57], [-1.08, 7.0, 29.3], [1.66, 5.62, 28.61], [3.81, 4.42, 40.92], [0.39, 8.98, 39.13], [3.82, 4.42, 37.2], [0.4, 8.97, 35.25], [3.82, 4.41, 33.39], [0.56, 8.84, 31.37], [-1.52, 9.74, 29.28], [0.71, 8.57, 27.23], [0.39, 3.28, 40.92], [-3.03, 7.84, 39.13], [0.39, 3.28, 37.2], [-3.02, 7.83, 35.25], [0.4, 3.27, 33.39], [-3.15, 7.9, 31.39], [-0.06, 3.19, 29.56], [1.92, 2.36, 27.52]], "relaxed_positions_A": [[1.28, 3.2, 7.08], [-0.04, 3.94, 7.72], [4.09, 4.57, 7.63], [2.75, 3.1, 8.25], [-0.09, 1.12, 9.33], [0.09, 4.37, 9.46], [-1.52, 5.61, 9.37], [-4.35, 5.75, 9.69], [2.71, 4.44, 9.7], [-2.92, 6.97, 9.43], [0.01, 2.7, 10.5], [-4.14, 5.78, 11.49], [-1.61, 5.71, 11.38], [-2.83, 7.15, 11.52], [2.83, 4.28, 11.54], [-1.58, 8.55, 11.62], [1.57, 2.84, 11.64], [-0.06, 5.7, 12.54], [2.85, 4.12, 13.43], [-2.85, 7.28, 13.43], [1.43, 2.85, 13.54], [-1.43, 8.55, 13.54], [0.0, 1.58, 13.65], [0.0, 9.82, 13.65], [-2.85, 5.7, 14.55], [-1.27, 8.55, 15.45], [1.27, 2.85, 15.45], [0.0, 4.28, 15.56], [0.0, 1.43, 15.56], [-4.43, 5.7, 15.67], [-1.27, 5.7, 15.67], [-2.85, 8.55, 16.57], [0.0, 6.97, 17.46], [0.0, 10.13, 17.46], [-1.43, 5.7, 17.57], [-4.28, 5.7, 17.57], [2.85, 4.43, 17.68], [-2.85, 6.97, 17.68], [0.0, 8.55, 18.58], [-4.12, 5.7, 19.48], [-1.58, 5.7, 19.48], [-2.85, 7.13, 19.59], [2.85, 4.28, 19.59], [-1.58, 8.55, 19.7], [1.58, 2.85, 19.7], [-5.7, 5.7, 20.62], [2.85, 4.12, 21.5], [-2.84, 7.27, 21.5], [1.42, 2.84, 21.64], [-1.43, 8.56, 21.58], [-0.01, 1.57, 21.75], [-0.03, 4.09, 21.75], [-2.79, 5.68, 22.63], [-1.24, 8.49, 23.5], [1.29, 2.84, 23.54], [-0.1, 4.24, 23.7], [0.0, 1.4, 23.68], [-4.4, 5.65, 23.69], [-1.19, 5.74, 23.7], [-2.74, 8.36, 24.68], [0.12, 4.36, 25.65], [-4.16, 5.64, 25.53], [0.27, 1.35, 25.56], [1.28, 8.9, 7.08], [-0.04, 9.64, 7.72], [-1.61, 4.57, 7.63], [-2.95, 3.1, 8.25], [-0.09, 6.82, 9.33], [0.09, 10.07, 9.46], [4.18, 5.61, 9.37], [1.35, 5.75, 9.69], [-2.99, 4.44, 9.7], [2.79, 6.97, 9.43], [0.01, 8.4, 10.5], [1.56, 5.78, 11.49], [4.09, 5.71, 11.38], [2.87, 7.15, 11.52], [-2.87, 4.28, 11.54], [-1.58, 2.85, 11.62], [1.57, 8.54, 11.64], [5.64, 5.7, 12.54], [-2.85, 4.12, 13.43], [2.85, 7.28, 13.43], [1.43, 8.55, 13.54], [-1.43, 2.85, 13.54], [0.0, 7.28, 13.65], [0.0, 4.12, 13.65], [2.85, 5.7, 14.55], [-1.27, 2.85, 15.45], [1.27, 8.55, 15.45], [0.0, 9.98, 15.56], [0.0, 7.13, 15.56], [1.27, 5.7, 15.67], [4.43, 5.7, 15.67], [2.85, 8.55, 16.57], [0.0, 1.27, 17.46], [0.0, 4.43, 17.46], [4.28, 5.7, 17.57], [1.43, 5.7, 17.57], [-2.85, 4.43, 17.68], [2.85, 6.97, 17.68], [0.0, 2.85, 18.58], [1.58, 5.7, 19.48], [4.12, 5.7, 19.48], [2.85, 7.13, 19.59], [-2.85, 4.28, 19.59], [-1.58, 2.85, 19.7], [1.58, 8.55, 19.7], [0.0, 5.64, 20.58], [-2.85, 4.11, 21.51], [2.85, 7.26, 21.5], [1.44, 8.56, 21.6], [-1.43, 2.83, 21.63], [0.02, 7.27, 21.61], [0.0, 9.81, 21.73], [2.92, 5.69, 22.63], [-1.32, 2.82, 23.6], [1.27, 8.45, 23.52], [-0.02, 9.95, 23.67], [0.0, 7.05, 23.41], [1.27, 5.68, 23.72], [4.47, 5.69, 23.8], [2.77, 8.47, 24.8], [0.19, 9.98, 25.56], [1.65, 5.26, 25.43], [2.1, 6.9, 26.06], [2.53, 8.05, 40.62], [-0.89, 1.2, 38.83], [2.54, 8.05, 36.9], [-0.88, 1.2, 34.95], [2.54, 8.04, 33.09], [-0.85, 1.04, 30.99], [3.69, 8.4, 28.77], [4.33, 5.75, 26.51], [-4.31, 5.77, 40.62], [-2.03, 4.62, 38.83], [-4.3, 5.77, 36.9], [-2.02, 4.62, 34.95], [-4.3, 5.76, 33.09], [-2.13, 4.69, 31.14], [-4.27, 5.69, 29.05], [-1.55, 5.29, 27.01], [-0.89, 6.91, 40.62], [1.39, 5.77, 38.83], [-0.88, 6.91, 36.9], [1.4, 5.76, 34.95], [-0.88, 6.9, 33.09], [1.35, 5.81, 31.5], [-0.95, 7.15, 29.37], [1.77, 6.02, 28.5], [3.67, 4.63, 40.62], [0.25, 9.19, 38.83], [3.68, 4.63, 36.9], [0.26, 9.18, 34.95], [3.68, 4.62, 33.09], [0.41, 9.15, 31.3], [-1.7, 9.81, 29.22], [0.93, 8.8, 27.44], [0.25, 3.49, 40.62], [-3.17, 8.05, 38.83], [0.26, 3.49, 36.9], [-3.16, 8.04, 34.95], [0.26, 3.48, 33.09], [-3.23, 8.05, 31.2], [0.15, 3.7, 29.69], [1.35, 2.58, 27.27]], "largest_force_eV_per_A": 0.07}, "notes_on_the_results": {"warnings": ["MgAl₂O₄'s bare levels, and so the dipole, are those of its partly filled plane, and may be far from a real surface's. So may the line-up, where the crystals hardly bond.", "The joined cell has rearranged, moving an atom of O in MgAl₂O₄ by 2.6 Å and an atom of Nd in NdZn by 1.6 Å, and another search could end elsewhere.", "Alone, the slab of MgAl₂O₄ has rearranged, moving an atom of O by 2.8 Å. Its bare levels are that slab's, and the work is measured against it.", "The method joins the film to the table's slab again only where under 0.5 J/m² of work is left, so this joined cell is the search's own, and may not be the lowest. A lower one would have a higher work, and could have another line-up and dipole.", "The comparison with measurements had each search's own bare slabs and joined cell, so it doesn't test a work that is found this way."]}, "run_times": ["structure search with the learned potential PET-MAD and D3 (166 atoms): 819 s on 16 vCPUs (AMD EPYC).", "r²SCAN+rVV10 potentials and edges of a bulk crystal in our DFT code (14 atoms): 4 s on 16 vCPUs (AMD EPYC).", "HSE06 band edges of a bulk crystal in our DFT code (14 atoms): 11 s on 16 vCPUs (Intel Xeon).", "r²SCAN+rVV10 relaxation of a slab in our DFT code, 3 runs (126 to 166 atoms): 62 to 475 s each on 16 vCPUs (AMD EPYC).", "r²SCAN+rVV10 single point of a slab in our DFT code, 3 runs (126 to 166 atoms): 79 to 291 s each on 16 vCPUs (AMD EPYC).", "r²SCAN+rVV10 relaxation of a slab in our DFT code (40 atoms): 69 s on 16 vCPUs (Intel Xeon).", "r²SCAN+rVV10 single point of a slab in our DFT code, 2 runs (40 atoms): 94 to 154 s each on 16 vCPUs (AMD EPYC, Intel Xeon).", "r²SCAN+rVV10 relaxation of a slab in our DFT code (40 atoms): 158 s on 16 vCPUs (AMD EPYC).", "r²SCAN+rVV10 single point of the table's slab in our DFT code (126 atoms): 104 s on 16 vCPUs (Intel Xeon).", "HSE06 band edges of MgAl₂O₄, at listed points and over the zone, in our DFT code (14 atoms): 17 s on 16 vCPUs (AMD EPYC)."]}